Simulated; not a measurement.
{"material": "P-42₁c Pd₄Se(001) on I4/mmm BaO₂(001)", "family": "metals on semiconductors and insulators", "design": {"substrate": "BaO2", "film": "Pd4Se", "fit": 1}, "method": "One abrupt interface between two stoichiometric slabs in vacuum, at 0 K, with the film strained to the substrate. Indices are on the axes of each space group's standard setting. Each crystal was relaxed beforehand in r²SCAN+rVV10 in VASP. The learned potential PET-MAD ranked its faces and endings, and with D3 chose the arrangement, and but for magnetic metals and some other magnets set the film's thinning and inner displacements and each slab's far face, which DFT holds as they are. r²SCAN+rVV10 in our DFT code (PAW, 480 eV, dipole correction) relaxed up to 6 Å on each side of the interface, and the same atoms of each slab alone, for up to three pairs of endings. The values are those of the pair with the highest work of separation less the cost of its two cuts, which is the potential's less what the bare slabs gain in DFT. Band edges are those of the unstrained bulk crystals in HSE06, plus any spin–orbit shift from r²SCAN in VASP, lined up by the atoms' potentials in each slab's middle, and followed to the interface along any field there.", "check_against_measurements": {"summary": "The barriers were compared with published measurements on 249 pairs, whatever face was measured and with a pair's two barriers related by its measured gap, and were 0.45 eV off for electrons and 0.53 for holes (root mean square), with the largest misses on wide gaps. Their differences between two substrates under one metal beat predicting none, though for electrons only narrowly without the gaps of over 5 eV, but those between two metals on one substrate didn't: they were 0.44 eV off against 0.38, though 70% of those measured at 0.2 eV or more had the right sign. The works were compared with those of 62 pairs, mostly from liquid drops on ceramics or glass and then raised by 28% (the median by which the solid metals' calculated surface energies exceed their liquids' measured surface tensions), and were 0.76 J/m² too high on average, most of all on nitrides, SiC and diamond, and their differences were worse than predicting none (1.04 against 0.54 J/m²). The dipole is unchecked. Where two metals' barriers were calculated to differ by 0.65 eV or more, the measured difference was typically a third of that, so a ranking of metals is the calculation's, and may not hold in real contacts. The 25 electron barriers that were calculated at 0.6 eV or less, with 1.5 eV or more for holes, were 0.5 eV too low on average. About a fifth of the library was added after this comparison: most of its magnets, ordered alloys and semimetals, every crystal of over 24 atoms, and those with Pr, Nd or a noble gas. Eleven electron barriers with those metals, seven of them Cr's, were then 0.77 eV off, or 0.43 without Cr on BN, which was 2.2 eV too low. Three more were stopped unfinished.", "properties": {"electron barrier": {"bar": "missed, with an error in a change of substrate of 0.63 eV, against a bar of 0.40 and 1.31 for predicting no change", "least_change_taken_as_resolved": "0.65 eV"}, "hole barrier": {"bar": "missed, with an error in a change of substrate of 0.80 eV, against a bar of 0.40 and 1.71 for predicting no change", "least_change_taken_as_resolved": "0.8 eV"}}, "failed": {"a barrier's change between two metals on one substrate": "an error of 0.44 eV, against a bar of 0.40 and 0.38 for predicting no change", "work of separation": "an error in a change of 1.04 J/m², against a bar of 0.45 and 0.54 for predicting no change"}}, "known_limit": "Against measurements of liquid metals on crystals with a gap, this method's works of separation did worse than predicting no change. They are those of ideal, clean faces, and can be many times the measured ones, above all on diamond, SiC and nitrides. Our DFT code often warns that a k-mesh, which is shifted off Γ, lacks the crystal's symmetry. For 107 bulk crystals with that warning, the HSE06 gaps were within 0.1 eV of VASP's. Its effect on the slabs is untested.", "warnings": ["Nothing tests how far the two crystals would react in time, or whether this interface could be grown. Other faces, endings or oxygen contents can give very different values."], "substrate": {"formula": "BaO2", "space_group": "I4/mmm", "lattice_lengths_A": [3.79, 3.79, 6.813], "face": "(001)", "cells_in_the_ending": 1, "outer_planes_before_relaxing": "O, Ba at 0.7 Å, O at 1.5 Å", "on_the_relaxed_bare_face": "each element's outermost atom lies at a depth of 0.0 Å for O and 0.8 Å for Ba", "hse06_gap_eV": 3.86, "r2scan_rvv10_gap_without_spin_orbit_coupling_eV": 2.68, "spin_orbit_coupling_included": true, "bare_ionisation_energy_eV": 5.54, "bare_electron_affinity_eV": 1.69}, "film": {"formula": "Pd4Se", "space_group": "P-42_1c", "lattice_lengths_A": [5.255, 5.255, 5.677], "face": "(001)", "cells_in_the_ending": 1, "outer_planes_before_relaxing": "Pd₂, Pd₂ at 1.1 Å, Se at 2.0 Å, Pd₂ at 2.8 Å", "on_the_relaxed_bare_face": "each element's outermost atom lies at a depth of 0.0 Å for Pd and 1.6 Å for Se", "note": "The lattice lengths are the unstrained crystal's, and the bare levels the strained film's.", "bare_work_function_eV": 4.79}, "fit": "1 cell of Pd₄Se(001) on 2 of BaO₂(001), with [100] along [110], in 28.7 Å² and 61 atoms; the film is strained by +2.0% and +2.0% in the plane and −2.4% along its normal", "values": {"electron_barrier_eV": 1.9, "hole_barrier_eV": 1.96, "work_of_separation_J_per_m2": 1.01, "shortest_distance_across_A": 2.19, "interface_dipole_eV": 1.2}, "standard_errors": {}, "definitions": {"electron_barrier_eV": "The substrate's conduction edge less the Fermi level.", "hole_barrier_eV": "The Fermi level less the substrate's valence edge.", "work_of_separation_J_per_m2": "The energy to part the interface into two relaxed slabs, with the film still strained.", "shortest_distance_across_A": "The shortest distance between an atom of the substrate and one of the film.", "interface_dipole_eV": "How far joining raises the film's levels against the substrate's, from where a common vacuum level puts them."}, "search": ["the learned potential PET-MAD, with D3's dispersion, relaxed 30 placings of 3 pairs of endings, and has a work of separation of 1.12 J/m² for this one", "BaO₂ ends, before relaxing and in one cell of its face, in O, Ba at 0.7 Å, O at 1.5 Å", "Pd₄Se ends, before relaxing and in one cell of its face, in Pd₂, Pd₂ at 1.1 Å, Se at 2.0 Å, Pd₂ at 2.8 Å"], "other_endings": ["in the same DFT with Pd₄Se ending in Pd₂, Se at 0.9 Å, Pd₂ at 1.8 Å, Pd₂ at 2.8 Å, which ranks 0.32 J/m² behind: electron barrier 1.70 eV, hole barrier 2.16 eV, dipole +1.46 eV and work of separation 0.83 J/m², with a bare work function of 4.84 eV for Pd₄Se and Pd–O nearest across (its joined cell's furthest atom, of Pd, moved 0.26 Å)", "in the same DFT with Pd₄Se ending in Se, Pd₂ at 0.9 Å, Pd₂ at 2.0 Å, Se at 2.8 Å, which ranks 0.59 J/m² behind: electron barrier 2.77 eV, hole barrier 1.09 eV, dipole +0.72 eV and work of separation 0.41 J/m², with a bare work function of 5.17 eV for Pd₄Se and Se–O nearest across (its joined cell's furthest atom, of Pd, moved 0.14 Å)"], "bonding": "shortest distance across 2.19 Å (Pd–O, the film's atom first); contacts within 1.17 times their covalent radii and 0.7 Å of both atoms' shortest: Pd–O 7.0 per nm² at 2.19–2.23 Å, Pd–Ba 7.0 per nm² at 3.56–3.84 Å", "structure": {"cell_A": [[3.79, 3.79, 0.0], [-3.79, 3.79, 0.0], [0.0, 0.0, 48.0]], "symbols": "O Ba O O Ba O O Ba O O Ba O O Ba O O Ba O O Ba O O Ba O O Ba O O Ba O O Ba O O Ba O Se Pd Pd Pd Pd Se Pd Pd Pd Pd Se Pd Pd Pd Pd Se Pd Pd Pd Pd Se Pd Pd Pd Pd", "substrate_atoms": 36, "positions_from_the_learned_potential_A": [[-0.0, 7.57, 7.39], [-1.9, 5.67, 8.15], [-0.01, 7.57, 8.88], [1.89, 1.9, 10.79], [-0.0, 7.57, 11.53], [1.9, 1.9, 12.27], [3.79, 3.79, 14.18], [1.9, 1.9, 14.93], [0.0, 0.0, 15.67], [1.9, 1.9, 17.59], [0.0, 0.0, 18.33], [1.9, 1.9, 19.08], [3.79, 3.79, 21.0], [-1.89, 5.68, 21.72], [3.78, 3.79, 22.48], [1.81, 1.85, 24.43], [3.76, 3.78, 25.05], [-1.7, 5.77, 25.91], [-0.0, 3.78, 7.39], [1.89, 5.67, 8.15], [-0.01, 3.78, 8.88], [1.89, 5.69, 10.79], [-0.0, 3.78, 11.53], [-1.9, 1.9, 12.27], [-0.0, 3.79, 14.18], [-1.9, 1.9, 14.93], [0.0, 3.79, 15.67], [1.9, 5.69, 17.59], [0.0, 3.79, 18.33], [-1.9, 1.9, 19.08], [-0.0, 3.79, 21.0], [1.9, 5.68, 21.72], [0.01, 3.79, 22.49], [-1.95, 1.98, 24.4], [0.01, 3.79, 25.22], [2.01, 5.55, 25.88], [-0.53, 1.96, 40.61], [2.71, 3.59, 39.61], [0.03, 4.12, 39.61], [-2.11, 2.47, 38.81], [1.06, 1.45, 38.81], [-0.53, 5.75, 37.84], [-0.01, 3.44, 36.95], [2.74, 4.27, 36.96], [-2.04, 5.21, 35.94], [0.98, 6.29, 35.95], [-0.53, 1.96, 35.08], [2.72, 3.47, 34.22], [0.01, 4.24, 34.22], [-2.04, 2.51, 33.17], [0.98, 1.41, 33.17], [-0.53, 5.75, 32.33], [0.01, 3.46, 31.47], [2.73, 4.26, 31.47], [-2.02, 5.23, 30.42], [0.97, 6.29, 30.44], [-0.51, 1.97, 29.5], [2.76, 3.52, 28.69], [-0.03, 4.26, 28.69], [-2.27, 2.55, 27.86], [1.15, 1.53, 27.8]], "relaxed_positions_A": [[-0.0, 7.57, 7.39], [-1.9, 5.67, 8.15], [-0.01, 7.57, 8.88], [1.89, 1.9, 10.79], [-0.0, 7.57, 11.53], [1.9, 1.9, 12.27], [3.79, 3.79, 14.18], [1.9, 1.9, 14.93], [0.0, 0.0, 15.67], [1.9, 1.9, 17.59], [0.0, 0.0, 18.33], [1.9, 1.9, 19.08], [3.79, 3.79, 21.0], [-1.89, 5.68, 21.74], [3.78, 3.79, 22.47], [1.81, 1.84, 24.43], [3.76, 3.78, 25.07], [-1.73, 5.77, 25.91], [-0.0, 3.78, 7.39], [1.89, 5.67, 8.15], [-0.01, 3.78, 8.88], [1.89, 5.69, 10.79], [-0.0, 3.78, 11.53], [-1.9, 1.9, 12.27], [0.0, 3.79, 14.18], [-1.9, 1.9, 14.93], [0.0, 3.79, 15.67], [1.9, 5.69, 17.59], [0.0, 3.79, 18.33], [-1.9, 1.9, 19.08], [0.0, 3.79, 21.0], [1.9, 5.69, 21.74], [0.01, 3.79, 22.48], [-1.96, 1.96, 24.38], [-0.0, 3.79, 25.23], [1.99, 5.55, 25.86], [-0.51, 1.98, 40.68], [2.73, 3.61, 39.68], [0.05, 4.14, 39.68], [-2.09, 2.49, 38.88], [1.07, 1.47, 38.88], [-0.52, 5.77, 37.91], [0.01, 3.46, 37.03], [2.76, 4.29, 37.03], [-2.02, 5.22, 36.01], [1.0, 6.31, 36.02], [-0.51, 1.98, 35.15], [2.74, 3.49, 34.29], [0.03, 4.26, 34.29], [-2.03, 2.53, 33.24], [1.0, 1.43, 33.24], [-0.51, 5.77, 32.39], [0.01, 3.45, 31.54], [2.75, 4.3, 31.54], [-2.01, 5.23, 30.49], [0.97, 6.31, 30.5], [-0.5, 1.99, 29.55], [2.77, 3.5, 28.77], [-0.06, 4.28, 28.76], [-2.25, 2.54, 27.9], [1.11, 1.53, 27.83]], "largest_force_eV_per_A": 0.071}, "run_times": ["structure search with the learned potential PET-MAD and D3 (61 atoms): 115 s on 16 vCPUs (AMD EPYC).", "r²SCAN+rVV10 potentials and edges of a bulk crystal in our DFT code (3 atoms): 4 s on 16 vCPUs (Intel Xeon).", "HSE06 band edges of a bulk crystal in our DFT code (3 atoms): 8 s on 16 vCPUs (AMD EPYC).", "r²SCAN+rVV10 relaxation of a slab in our DFT code, 7 runs (25 to 61 atoms): 38 to 359 s each on 16 vCPUs (AMD EPYC, Intel Xeon).", "r²SCAN+rVV10 single point of a slab in our DFT code, 7 runs (25 to 61 atoms): 37 to 138 s each on 16 vCPUs (AMD EPYC, Intel Xeon)."]}